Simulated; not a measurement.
{"series": "Clusters of 2 Sb atoms", "what_changes": "the substrate", "about": "These values are gathered from the members' own records, and the series may have further members that aren't given here. A pair of members is compared in the methods that have both. The methods disagree on it if two put it in opposite orders, each by more than any stated margin, and it's otherwise too close to tell if one is within that margin. Signs are counted likewise. A percentage is null where the mean size is within the margin. Agreement between methods doesn't show that they're right.", "quantities": [{"quantity": "heaped less flat, for the whole cluster (positive if flat is lower), in eV", "methods_and_checks": ["Slab DFT in our DFT code, on the lowest flat and heaped clusters that a search with learned potentials and DFT found. Each semilocal method relaxed those, and any hybrid's or VASP's values are single points. A positive binding is a gain. One that breaks or much stretches a bond of the slab counts as reacted, and is used only where no other was found, or where most clusters react. A cluster is heaped if an atom sits on top of others, or stands over 1.2 Å above one and clearly further from the slab, so an upright one counts. Any other is called flat, and can be tilted, puckered or even three-dimensional. Either may be a saddle. This method missed our own marks against measurements. In r²SCAN+rVV10, dimers' binding on metals had a median error of 47% (0.09 eV; always guessing the measured median gives 34%), too strong in 6 of 14, with the right sign in 10 of 11 changes over 0.1 eV. Lone atoms' binding, nearly all on metals, had a median error of 26% (0.53 eV; always guessing the measured median gives 15%), too strong in 21 of 26, with the right sign in 48 of 62 changes over 0.1 eV. Whether the flat cluster of six is the lower gave the observed wetting in 50 of 59 pairs, and wrongly said 'wets' in 9 and 'does not wet' in 0, while guessing that metals alone are wetted gets 50. No nitride, silica or passivated face was among these. The search can miss a form's lowest cluster, and the slab, its mesh or a sheet's cell can be too small. A search of twice the effort from another seed, on 25 random pairs whose surface mostly stays intact, ended over 0.1 eV lower for 8 of 129 structures and as much higher for 1 (by at most 1.2 eV, or 11% of that one's binding against free atoms). It found 6 forms that the first hadn't, and missed 3. With a denser mesh (and a metal one layer thicker) or a wider sheet, the binding per atom of 12 clusters of four against free atoms moved by at most 0.09 eV (2%). Heaped less flat moved by at most 0.11 eV (10% of its mean size), but for one case whose new search missed the lowest heap, by 2.0 eV."], "members": [{"member": "4H-SiC(0001), with one H on each top Si atom", "note": "Its own record lists doubts.", "r²SCAN+rVV10": 0.03, "PBEsol": 0.0, "rev-vdW-DF2": 0.03, "HSE06+D3(BJ)": 0.08}, {"member": "Cu(111)", "r²SCAN+rVV10": 2.34, "RPBE": 1.76, "PBEsol": 2.27}, {"member": "Rh(111)", "note": "Its own record lists doubts.", "PBEsol": 3.85, "r²SCAN+rVV10": 3.76, "RPBE": 3.25}, {"member": "Ru(0001), with a full layer of H in fcc hollows", "note": "Its own record lists doubts.", "r²SCAN+rVV10": 2.51, "RPBE": 1.96, "PBEsol": 2.65}, {"member": "Ru(0001), with a quarter layer of O in hcp hollows (2×2)", "note": "Its own record lists doubts.", "r²SCAN+rVV10": 3.01, "RPBE": 2.43, "PBEsol": 3.15}, {"member": "Si(100)-(2×1), with one H on each dimer atom", "note": "A reacted structure lies 1.2 eV lower in r²SCAN+rVV10. Its own record lists doubts.", "r²SCAN+rVV10": -0.02, "PBEsol": -0.04, "rev-vdW-DF2": -0.01, "HSE06+D3(BJ)": -0.05}, {"member": "Si(111), with one CH₃ on each top Si atom", "note": "A cluster on top may be only metastable, and bindings can't be compared between metals here. Its own record lists doubts.", "r²SCAN+rVV10": 0.07, "PBEsol": 0.02, "rev-vdW-DF2": 0.07, "HSE06+D3(BJ)": 0.1}, {"member": "Si(111), with one H on each top Si atom", "note": "A reacted structure lies 1.6 eV lower in r²SCAN+rVV10. Its own record lists doubts.", "r²SCAN+rVV10": 0.03, "PBEsol": 0.02, "HSE06+D3(BJ)": 0.07}, {"member": "Ti(0001)", "note": "Its own record lists doubts.", "PBEsol": 3.71, "RPBE": 3.23}, {"member": "TiN(111), with a full layer of F in the places of the next N", "note": "Its own record lists doubts.", "r²SCAN+rVV10": 0.06, "PBEsol": -0.01}, {"member": "a free monolayer of MoS₂, with one top S in 16 missing", "note": "Its flat form's atoms differ in height by 1.7 Å, so that form isn't a level layer. Its own record lists doubts.", "r²SCAN+rVV10": -0.17, "PBEsol": 0.14, "rev-vdW-DF2": 0.05, "HSE06+D3(BJ)": -0.1}, {"member": "bare CoSi₂(111), ending in a Si–Co–Si trilayer", "r²SCAN+rVV10": 2.91, "RPBE": 2.33}, {"member": "bare GaAs(110)", "r²SCAN+rVV10": 1.06, "PBEsol": 1.06, "rev-vdW-DF2": 0.94, "HSE06+D3(BJ)": 1.25}, {"member": "bare Ge(100), with buckled dimers (p(2×2))", "note": "Its own record lists doubts.", "r²SCAN+rVV10": 2.76, "PBEsol": 2.56, "HSE06+D3(BJ)": 2.84}, {"member": "bare InP(110)", "r²SCAN+rVV10": 0.95, "PBEsol": 1.19, "rev-vdW-DF2": 1.04, "HSE06+D3(BJ)": 1.01}, {"member": "bare NiAl(110)", "r²SCAN+rVV10": 2.84, "RPBE": 2.38}, {"member": "bare RuO₂(110)", "note": "Its own record lists doubts.", "PBEsol": 2.24}, {"member": "bare TaC(100)", "r²SCAN+rVV10": 1.56, "RPBE": 1.14}, {"member": "bare ZrN(100)", "note": "Its own record lists doubts.", "r²SCAN+rVV10": 1.52, "RPBE": 1.06, "PBEsol": 1.36}, {"member": "bare monoclinic HfO₂(-111)", "note": "In PBEsol its lone adatom is another, from a wider search.", "r²SCAN+rVV10": 0.93, "PBEsol": 0.81, "rev-vdW-DF2": 0.77, "HSE06+D3(BJ)": 0.99}, {"member": "bare rutile TiO₂(110)", "note": "Its own record lists doubts.", "r²SCAN+rVV10": 0.64, "PBEsol": 0.54, "rev-vdW-DF2": 0.52, "HSE06+D3(BJ)": 0.78}, {"member": "bare α-Al₂O₃(0001)", "note": "Its flat form's atoms differ in height by 1.1 Å, so that form isn't a level layer.", "r²SCAN+rVV10": 0.93, "PBEsol": 0.85, "rev-vdW-DF2": 0.84, "HSE06+D3(BJ)": 1.06}, {"member": "bare β-Si₃N₄(0001)", "r²SCAN+rVV10": 3.24, "PBEsol": 3.17, "rev-vdW-DF2": 3.11, "HSE06+D3(BJ)": 3.5}, {"member": "bare θ-TaN(0001), ending in Ta", "note": "Its own record lists doubts.", "PBEsol": 3.84}, {"member": "hydroxylated monoclinic HfO₂(-111), with 2.3 terminal OH and 2.3 bridging OH per nm²", "r²SCAN+rVV10": 0.55, "PBEsol": 0.46, "rev-vdW-DF2": 0.44, "HSE06+D3(BJ)": 0.64}, {"member": "monolayer 1T-HfS₂", "note": "In PBEsol its lone adatom is another, from a wider search.", "r²SCAN+rVV10": 0.08, "PBEsol": 0.12, "rev-vdW-DF2": 0.1, "HSE06+D3(BJ)": 0.16}, {"member": "monolayer 1T-PtSe₂", "note": "Its own record lists doubts.", "r²SCAN+rVV10": 0.22, "PBEsol": 0.3, "rev-vdW-DF2": 0.23, "HSE06+D3(BJ)": 0.36}, {"member": "monolayer 1T-SnS₂", "r²SCAN+rVV10": 0.01, "PBEsol": 0.43, "rev-vdW-DF2": 0.34, "HSE06+D3(BJ)": 0.1}, {"member": "monolayer MoSe₂", "note": "In PBEsol its lone adatom is another, from a wider search. Its own record lists doubts.", "r²SCAN+rVV10": 0.08, "PBEsol": 0.05, "HSE06+D3(BJ)": 0.18}, {"member": "monolayer MoS₂", "r²SCAN+rVV10": 0.06, "PBEsol": 0.04, "HSE06+D3(BJ)": 0.15}, {"member": "monolayer MoTe₂", "r²SCAN+rVV10": 0.08, "PBEsol": 0.05, "HSE06+D3(BJ)": 0.18}, {"member": "monolayer WSe₂", "note": "Its own record lists doubts.", "r²SCAN+rVV10": 0.06, "PBEsol": 0.03, "rev-vdW-DF2": 0.07, "HSE06+D3(BJ)": 0.16}, {"member": "monolayer WS₂", "note": "Its own record lists doubts.", "r²SCAN+rVV10": 0.07, "PBEsol": 0.02, "HSE06+D3(BJ)": 0.18}, {"member": "α-cristobalite SiO₂(101) with 2.4 OSiMe₃ and 2.4 OH per nm²", "note": "Its heaped form reaches 3.1 Å deeper than the flat one, into the surface or a hollow of it, and so isn't a mound on top. Its own record lists doubts.", "r²SCAN+rVV10": -0.08, "PBEsol": 0.0, "rev-vdW-DF2": -0.03, "HSE06+D3(BJ)": -0.15}, {"member": "α-cristobalite SiO₂(101) with 4.9 F per nm²", "r²SCAN+rVV10": 0.05, "PBEsol": 0.01, "rev-vdW-DF2": 0.05, "HSE06+D3(BJ)": 0.1}, {"member": "α-cristobalite SiO₂(101) with 4.9 single silanols per nm²", "r²SCAN+rVV10": 0.08, "PBEsol": 0.03, "rev-vdW-DF2": 0.07, "HSE06+D3(BJ)": 0.11}], "agreement": {"margin": 0.05, "PBEsol against r²SCAN+rVV10": {"on_each_member's_sign": {"agree": 15, "disagree": 1, "too_close_to_tell": 14}, "on_each_pair's_order": {"agree": 318, "disagree": 22, "too_close_to_tell": 95}, "mean_difference": 0.00733, "mean_absolute_difference_as_percent_of_the_mean_size": 11.2, "mean_absolute_difference_in_changes_between_members_as_percent_of_their_mean_size": 11.8}, "HSE06+D3(BJ) against r²SCAN+rVV10": {"on_each_member's_sign": {"agree": 19, "disagree": 0, "too_close_to_tell": 5}, "on_each_pair's_order": {"agree": 206, "disagree": 0, "too_close_to_tell": 70}, "mean_difference": 0.0829, "mean_absolute_difference_as_percent_of_the_mean_size": 17.9, "mean_absolute_difference_in_changes_between_members_as_percent_of_their_mean_size": 9.3}, "rev-vdW-DF2 against r²SCAN+rVV10": {"on_each_member's_sign": {"agree": 12, "disagree": 0, "too_close_to_tell": 6}, "on_each_pair's_order": {"agree": 116, "disagree": 7, "too_close_to_tell": 30}, "mean_difference": 0.0, "mean_absolute_difference_as_percent_of_the_mean_size": 16.1, "mean_absolute_difference_in_changes_between_members_as_percent_of_their_mean_size": 17.9}, "RPBE against r²SCAN+rVV10": {"on_each_member's_sign": {"agree": 8, "disagree": 0}, "on_each_pair's_order": {"agree": 25, "disagree": 0, "too_close_to_tell": 3}, "mean_difference": -0.517, "mean_absolute_difference_as_percent_of_the_mean_size": 20.2, "mean_absolute_difference_in_changes_between_members_as_percent_of_their_mean_size": 8.5}}}, {"quantity": "binding per atom, against lone adatoms, in eV", "methods_and_checks": ["Slab DFT in our DFT code, on the lowest flat and heaped clusters that a search with learned potentials and DFT found. Each semilocal method relaxed those, and any hybrid's or VASP's values are single points. A positive binding is a gain. One that breaks or much stretches a bond of the slab counts as reacted, and is used only where no other was found, or where most clusters react. A cluster is heaped if an atom sits on top of others, or stands over 1.2 Å above one and clearly further from the slab, so an upright one counts. Any other is called flat, and can be tilted, puckered or even three-dimensional. Either may be a saddle. This method missed our own marks against measurements. In r²SCAN+rVV10, dimers' binding on metals had a median error of 47% (0.09 eV; always guessing the measured median gives 34%), too strong in 6 of 14, with the right sign in 10 of 11 changes over 0.1 eV. Lone atoms' binding, nearly all on metals, had a median error of 26% (0.53 eV; always guessing the measured median gives 15%), too strong in 21 of 26, with the right sign in 48 of 62 changes over 0.1 eV. Whether the flat cluster of six is the lower gave the observed wetting in 50 of 59 pairs, and wrongly said 'wets' in 9 and 'does not wet' in 0, while guessing that metals alone are wetted gets 50. No nitride, silica or passivated face was among these. The search can miss a form's lowest cluster, and the slab, its mesh or a sheet's cell can be too small. A search of twice the effort from another seed, on 25 random pairs whose surface mostly stays intact, ended over 0.1 eV lower for 8 of 129 structures and as much higher for 1 (by at most 1.2 eV, or 11% of that one's binding against free atoms). It found 6 forms that the first hadn't, and missed 3. With a denser mesh (and a metal one layer thicker) or a wider sheet, the binding per atom of 12 clusters of four against free atoms moved by at most 0.09 eV (2%). Heaped less flat moved by at most 0.11 eV (10% of its mean size), but for one case whose new search missed the lowest heap, by 2.0 eV."], "members": [{"member": "4H-SiC(0001), with one H on each top Si atom", "note": "Its own record lists doubts.", "r²SCAN+rVV10": 1.38, "PBEsol": 1.72, "rev-vdW-DF2": 1.62, "HSE06+D3(BJ)": 1.34}, {"member": "Ag(111)", "r²SCAN+rVV10": 0.24, "RPBE": 0.24, "PBEsol": 0.24}, {"member": "Al(111)", "r²SCAN+rVV10": -0.16, "RPBE": -0.17, "PBEsol": -0.13}, {"member": "Co(0001)", "note": "In r²SCAN+rVV10 its lone adatom is another, from a wider search.", "RPBE": 0.1, "r²SCAN+rVV10": 0.04}, {"member": "Cu(100)", "r²SCAN+rVV10": 0.06, "RPBE": 0.07, "PBEsol": 0.09}, {"member": "Cu(111)", "r²SCAN+rVV10": 0.15, "RPBE": 0.13, "PBEsol": 0.18}, {"member": "Ir(111)", "r²SCAN+rVV10": -0.04, "RPBE": -0.04, "PBEsol": -0.03}, {"member": "Mo(110)", "r²SCAN+rVV10": -0.12, "RPBE": -0.11, "PBEsol": -0.08}, {"member": "Mo(110), with half a layer of O in threefold hollows (2×1)", "note": "The surface reacts, and a lower structure may well have been missed.", "r²SCAN+rVV10": 0.28, "RPBE": 0.29, "PBEsol": 0.29}, {"member": "Pt(111)", "note": "Its own record lists doubts.", "r²SCAN+rVV10": -0.26, "RPBE": -0.23, "PBEsol": -0.22}, {"member": "Rh(111)", "note": "Its own record lists doubts.", "PBEsol": 0.01, "r²SCAN+rVV10": 0.0, "RPBE": -0.01}, {"member": "Ru(0001)", "r²SCAN+rVV10": 0.02, "RPBE": 0.02, "PBEsol": 0.05}, {"member": "Ru(0001), with a full layer of H in fcc hollows", "note": "The lone adatom has pushed an H beneath the metal's top layer. So a binding against lone adatoms counts that gain for every one of them, and doesn't say how atoms bind when they meet on the intact surface. Its own record lists doubts.", "r²SCAN+rVV10": -0.03, "RPBE": -0.04, "PBEsol": -0.01}, {"member": "Ru(0001), with a quarter layer of O in hcp hollows (2×2)", "note": "Its own record lists doubts.", "r²SCAN+rVV10": -0.14, "RPBE": -0.17, "PBEsol": -0.1}, {"member": "Si(100)-(2×1), with one H on each dimer atom", "note": "A reacted structure lies 1.2 eV lower in r²SCAN+rVV10. Its own record lists doubts.", "r²SCAN+rVV10": 1.32, "PBEsol": 1.0, "rev-vdW-DF2": 1.31, "HSE06+D3(BJ)": 1.2}, {"member": "Si(111), with one CH₃ on each top Si atom", "note": "A cluster on top may be only metastable, and bindings can't be compared between metals here. Its own record lists doubts.", "r²SCAN+rVV10": 1.39, "PBEsol": 1.74, "rev-vdW-DF2": 1.62, "HSE06+D3(BJ)": 1.36}, {"member": "Si(111), with one H on each top Si atom", "note": "A reacted structure lies 1.6 eV lower in r²SCAN+rVV10. Its own record lists doubts.", "r²SCAN+rVV10": 1.37, "PBEsol": 1.68, "rev-vdW-DF2": 1.59, "HSE06+D3(BJ)": 1.32}, {"member": "Ta(110)", "r²SCAN+rVV10": -0.02, "RPBE": -0.02, "PBEsol": 0.02}, {"member": "Ti(0001)", "note": "Its own record lists doubts.", "PBEsol": -0.01, "r²SCAN+rVV10": -0.08, "RPBE": -0.04}, {"member": "TiN(111), with a full layer of F in the places of the next N", "note": "Its own record lists doubts.", "r²SCAN+rVV10": 1.4, "RPBE": 1.42, "PBEsol": 1.75}, {"member": "TiN(111), with a full layer of NH in the places of the next N", "note": "In RPBE a structure is from another search. Its own record lists doubts.", "r²SCAN+rVV10": 1.18, "RPBE": 1.35, "PBEsol": 0.78}, {"member": "TiN(111), with a full layer of O in the places of the next N", "r²SCAN+rVV10": 1.04, "RPBE": 1.02, "PBEsol": 0.94}, {"member": "W(110)", "r²SCAN+rVV10": -0.12, "RPBE": -0.11, "PBEsol": -0.09}, {"member": "W(110), with half a layer of O in threefold hollows (2×1)", "r²SCAN+rVV10": -0.06, "RPBE": -0.04, "PBEsol": -0.04}, {"member": "a free monolayer of MoS₂, with one top S in 16 missing", "note": "The lone adatom sits in the cell's one vacancy, so a binding against lone adatoms or smaller clusters sets one cluster on one vacancy against parts that each have their own. It's far weaker than the binding of an atom that arrives over the perfect sheet, and a negative value doesn't mean that the atoms repel. Its flat form's atoms differ in height by 1.7 Å, so that form isn't a level layer. Its own record lists doubts.", "r²SCAN+rVV10": -0.83, "PBEsol": -0.94, "rev-vdW-DF2": -0.88, "HSE06+D3(BJ)": -1.02}, {"member": "bare AlN(10-10)", "r²SCAN+rVV10": 0.71, "PBEsol": 0.84, "rev-vdW-DF2": 0.77, "HSE06+D3(BJ)": 0.77}, {"member": "bare C54-TiSi₂(001)", "note": "The surface reacts, and a lower structure may well have been missed.", "r²SCAN+rVV10": -0.5, "RPBE": -0.39, "PBEsol": -0.41}, {"member": "bare CoSi₂(111), ending in a Si–Co–Si trilayer", "r²SCAN+rVV10": -0.27, "RPBE": -0.28}, {"member": "bare GaAs(110)", "r²SCAN+rVV10": 0.43, "PBEsol": 0.43, "rev-vdW-DF2": 0.39, "HSE06+D3(BJ)": 0.46}, {"member": "bare GaN(10-10)", "r²SCAN+rVV10": 0.73, "PBEsol": 0.86, "rev-vdW-DF2": 0.78, "HSE06+D3(BJ)": 0.79}, {"member": "bare Ge(100), with buckled dimers (p(2×2))", "note": "Its own record lists doubts.", "r²SCAN+rVV10": 0.63, "PBEsol": 0.62, "rev-vdW-DF2": 0.38, "HSE06+D3(BJ)": 0.64}, {"member": "bare InP(110)", "r²SCAN+rVV10": 0.34, "PBEsol": 0.41, "rev-vdW-DF2": 0.33, "HSE06+D3(BJ)": 0.38}, {"member": "bare MgO(100)", "note": "Its flat form's atoms differ in height by 0.9 Å, so that form isn't a level layer.", "r²SCAN+rVV10": 1.1, "PBEsol": 1.26, "rev-vdW-DF2": 1.23, "HSE06+D3(BJ)": 1.07}, {"member": "bare NiAl(110)", "r²SCAN+rVV10": 0.04, "RPBE": 0.05}, {"member": "bare NiSi(010), in the setting Pnma, whose b is the shortest axis", "note": "In RPBE its lone adatom is another, from a wider search. The surface reacts, and a lower structure may well have been missed.", "r²SCAN+rVV10": 0.01, "RPBE": 0.01}, {"member": "bare RuAl(110)", "note": "Its own record lists doubts.", "PBEsol": 0.04, "r²SCAN+rVV10": 0.01, "RPBE": 0.02}, {"member": "bare RuO₂(110)", "note": "Its own record lists doubts.", "PBEsol": 0.36, "r²SCAN+rVV10": 0.36, "RPBE": 0.49}, {"member": "bare Si(100), with buckled dimers (p(2×2))", "note": "In PBEsol and rev-vdW-DF2 its lone adatom is another, from a wider search. Its own record lists doubts.", "r²SCAN+rVV10": 0.76, "PBEsol": 0.67, "rev-vdW-DF2": 0.75, "HSE06+D3(BJ)": 0.8}, {"member": "bare TaC(100)", "r²SCAN+rVV10": -0.54, "RPBE": -0.4}, {"member": "bare TiC(100)", "r²SCAN+rVV10": 0.55, "RPBE": 0.5, "PBEsol": 0.51}, {"member": "bare TiN(100)", "r²SCAN+rVV10": -0.14, "RPBE": 0.06, "PBEsol": -0.15}, {"member": "bare TiN(111), ending in Ti", "note": "Its own record lists doubts.", "PBEsol": 0.03, "r²SCAN+rVV10": 0.01, "RPBE": 0.0}, {"member": "bare WC(0001), ending in W", "r²SCAN+rVV10": -0.04, "RPBE": -0.03, "PBEsol": 0.03}, {"member": "bare ZrN(100)", "note": "Its own record lists doubts.", "r²SCAN+rVV10": -0.24, "RPBE": -0.09, "PBEsol": -0.36}, {"member": "bare cubic TaN(100), distorted", "note": "In r²SCAN+rVV10 and RPBE its lone adatom is another, from a wider search. Its own record lists doubts.", "PBEsol": 0.23, "r²SCAN+rVV10": 0.31, "RPBE": 0.37}, {"member": "bare monoclinic HfO₂(-111)", "note": "In PBEsol its lone adatom is another, from a wider search.", "r²SCAN+rVV10": 0.92, "PBEsol": 0.98, "rev-vdW-DF2": 1.0, "HSE06+D3(BJ)": 0.9}, {"member": "bare rutile TiO₂(110)", "note": "Its own record lists doubts.", "r²SCAN+rVV10": 0.67, "PBEsol": 0.54, "rev-vdW-DF2": 0.55, "HSE06+D3(BJ)": 1.34}, {"member": "bare tetragonal W₂N(001), of the β-Mo₂N type", "note": "Its own record lists doubts.", "PBEsol": -1.16, "r²SCAN+rVV10": -1.15, "RPBE": -1.05}, {"member": "bare wurtzite ZnO(10-10)", "r²SCAN+rVV10": 0.78, "PBEsol": 0.94, "rev-vdW-DF2": 0.82, "HSE06+D3(BJ)": 0.82}, {"member": "bare α-Al₂O₃(0001)", "note": "Its flat form's atoms differ in height by 1.1 Å, so that form isn't a level layer.", "r²SCAN+rVV10": 1.02, "PBEsol": 1.18, "rev-vdW-DF2": 1.06, "HSE06+D3(BJ)": 1.07}, {"member": "bare β-Mo₂N(001)", "note": "Its own record lists doubts.", "PBEsol": -0.86, "r²SCAN+rVV10": -0.88, "RPBE": -0.8}, {"member": "bare β-Si₃N₄(0001)", "r²SCAN+rVV10": 0.69, "PBEsol": 0.69, "rev-vdW-DF2": 0.73, "HSE06+D3(BJ)": 0.76}, {"member": "bare θ-TaN(0001), ending in Ta", "note": "Its own record lists doubts.", "PBEsol": -0.19}, {"member": "graphene", "r²SCAN+rVV10": 1.41, "PBEsol": 1.76, "rev-vdW-DF2": 1.64}, {"member": "hydroxylated monoclinic HfO₂(-111), with 2.3 terminal OH and 2.3 bridging OH per nm²", "r²SCAN+rVV10": 1.09, "PBEsol": 1.26, "rev-vdW-DF2": 1.14, "HSE06+D3(BJ)": 1.07}, {"member": "hydroxylated α-Al₂O₃(0001), with 15.3 bridging OH per nm²", "note": "Its flat form's atoms differ in height by 1.0 Å, so that form isn't a level layer.", "r²SCAN+rVV10": 1.26, "PBEsol": 1.37, "rev-vdW-DF2": 1.32, "HSE06+D3(BJ)": 1.2}, {"member": "monolayer 1T-HfS₂", "note": "In PBEsol its lone adatom is another, from a wider search.", "r²SCAN+rVV10": 1.1, "PBEsol": 0.87, "rev-vdW-DF2": 1.07, "HSE06+D3(BJ)": 0.99}, {"member": "monolayer 1T-PtSe₂", "note": "Its own record lists doubts.", "r²SCAN+rVV10": 1.05, "PBEsol": 1.14, "rev-vdW-DF2": 1.11, "HSE06+D3(BJ)": 1.09}, {"member": "monolayer 1T-SnS₂", "r²SCAN+rVV10": 0.74, "PBEsol": 0.51, "rev-vdW-DF2": 0.46, "HSE06+D3(BJ)": 0.81}, {"member": "monolayer MoSe₂", "note": "In PBEsol its lone adatom is another, from a wider search. Its own record lists doubts.", "r²SCAN+rVV10": 1.33, "PBEsol": 1.52, "rev-vdW-DF2": 1.52, "HSE06+D3(BJ)": 1.28}, {"member": "monolayer MoS₂", "r²SCAN+rVV10": 1.31, "PBEsol": 1.37, "rev-vdW-DF2": 1.35, "HSE06+D3(BJ)": 1.26}, {"member": "monolayer MoTe₂", "r²SCAN+rVV10": 1.2, "PBEsol": 1.28, "rev-vdW-DF2": 1.28, "HSE06+D3(BJ)": 1.12}, {"member": "monolayer WSe₂", "note": "Its own record lists doubts.", "r²SCAN+rVV10": 1.33, "PBEsol": 1.6, "rev-vdW-DF2": 1.53, "HSE06+D3(BJ)": 1.27}, {"member": "monolayer WS₂", "note": "Its own record lists doubts.", "r²SCAN+rVV10": 1.34, "PBEsol": 1.62, "rev-vdW-DF2": 1.54, "HSE06+D3(BJ)": 1.3}, {"member": "monolayer h-BN", "r²SCAN+rVV10": 1.41, "PBEsol": 1.75, "rev-vdW-DF2": 1.64, "HSE06+D3(BJ)": 1.38}, {"member": "α-cristobalite SiO₂(101) with 2.4 OSiMe₃ and 2.4 OH per nm²", "note": "In r²SCAN+rVV10 the lone adatom has sunk into the surface, while 1 of the 2 atoms of the cluster that the energies use lies over 1.5 Å higher. So its bindings against lone adatoms include the cost of bringing those up, and don't say how atoms bind when they meet on top of the surface. Its heaped form reaches 3.1 Å deeper than the flat one, into the surface or a hollow of it, and so isn't a mound on top. Its own record lists doubts.", "r²SCAN+rVV10": 1.34, "PBEsol": 1.77, "rev-vdW-DF2": 1.56, "HSE06+D3(BJ)": 1.29}, {"member": "α-cristobalite SiO₂(101) with 4.9 F per nm²", "r²SCAN+rVV10": 1.38, "PBEsol": 1.75, "rev-vdW-DF2": 1.62, "HSE06+D3(BJ)": 1.35}, {"member": "α-cristobalite SiO₂(101) with 4.9 single silanols per nm²", "r²SCAN+rVV10": 1.41, "PBEsol": 1.79, "rev-vdW-DF2": 1.65, "HSE06+D3(BJ)": 1.39}, {"member": "β-Si₃N₄(10-10) with 4.5 NH₂ and 4.5 NH per nm²", "note": "Its own record lists doubts.", "r²SCAN+rVV10": 1.39, "PBEsol": 1.48, "rev-vdW-DF2": 1.45, "HSE06+D3(BJ)": 1.35}, {"member": "θ-TaN(0001), with a full layer of NH in the places of the next N", "note": "Its own record lists doubts.", "PBEsol": 0.74, "r²SCAN+rVV10": 0.79, "RPBE": 1.28}], "agreement": {"margin": 0.04, "PBEsol against r²SCAN+rVV10": {"on_each_member's_sign": {"agree": 54, "disagree": 0, "too_close_to_tell": 10}, "on_each_pair's_order": {"agree": 1829, "disagree": 30, "too_close_to_tell": 157}, "mean_difference": 0.0653, "mean_absolute_difference_as_percent_of_the_mean_size": 17.7, "mean_absolute_difference_in_changes_between_members_as_percent_of_their_mean_size": 23.3}, "RPBE against r²SCAN+rVV10": {"on_each_member's_sign": {"agree": 22, "disagree": 1, "too_close_to_tell": 13}, "on_each_pair's_order": {"agree": 534, "disagree": 12, "too_close_to_tell": 84}, "mean_difference": 0.0472, "mean_absolute_difference_as_percent_of_the_mean_size": 18.1, "mean_absolute_difference_in_changes_between_members_as_percent_of_their_mean_size": 16.9}, "rev-vdW-DF2 against r²SCAN+rVV10": {"on_each_member's_sign": {"agree": 33, "disagree": 0}, "on_each_pair's_order": {"agree": 444, "disagree": 6, "too_close_to_tell": 78}, "mean_difference": 0.0736, "mean_absolute_difference_as_percent_of_the_mean_size": 11.5, "mean_absolute_difference_in_changes_between_members_as_percent_of_their_mean_size": 32.5}, "HSE06+D3(BJ) against r²SCAN+rVV10": {"on_each_member's_sign": {"agree": 32, "disagree": 0}, "on_each_pair's_order": {"agree": 401, "disagree": 19, "too_close_to_tell": 76}, "mean_difference": 0.00188, "mean_absolute_difference_as_percent_of_the_mean_size": 6.8, "mean_absolute_difference_in_changes_between_members_as_percent_of_their_mean_size": 23.1}}}]}